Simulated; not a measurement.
{"material": "I4/mcm TiSb₂(101) on Ia-3 In₂O₃(110)", "family": "metals on semiconductors and insulators", "design": {"substrate": "In2O3", "film": "TiSb2", "fit": 1}, "method": "One abrupt interface between two stoichiometric slabs in vacuum, at 0 K, with the film strained to the substrate. Indices are on the axes of each space group's standard setting. Each crystal was relaxed beforehand in r²SCAN+rVV10 in VASP. The learned potential PET-MAD ranked its faces and endings, and with D3 chose the arrangement, and but for magnetic metals and some other magnets set the film's thinning and inner displacements and each slab's far face, which DFT holds as they are. r²SCAN+rVV10 in our DFT code (PAW, 480 eV, dipole correction) relaxed up to 6 Å on each side of the interface, and the same atoms of each slab alone, for up to three pairs of endings. The values are those of the pair with the highest work of separation less the cost of its two cuts, which is the potential's less what the bare slabs gain in DFT. Band edges are those of the unstrained bulk crystals in HSE06, plus any spin–orbit shift from r²SCAN in VASP, lined up by the atoms' potentials in each slab's middle, and followed to the interface along any field there.", "check_against_measurements": {"summary": "The barriers were compared with published measurements on 249 pairs, whatever face was measured and with a pair's two barriers related by its measured gap, and were 0.45 eV off for electrons and 0.53 for holes (root mean square), with the largest misses on wide gaps. Their differences between two substrates under one metal beat predicting none, though for electrons only narrowly without the gaps of over 5 eV, but those between two metals on one substrate didn't: they were 0.44 eV off against 0.38, though 70% of those measured at 0.2 eV or more had the right sign. The works were compared with those of 62 pairs, mostly from liquid drops on ceramics or glass and then raised by 28% (the median by which the solid metals' calculated surface energies exceed their liquids' measured surface tensions), and were 0.76 J/m² too high on average, most of all on nitrides, SiC and diamond, and their differences were worse than predicting none (1.04 against 0.54 J/m²). The dipole is unchecked. Where two metals' barriers were calculated to differ by 0.65 eV or more, the measured difference was typically a third of that, so a ranking of metals is the calculation's, and may not hold in real contacts. The 25 electron barriers that were calculated at 0.6 eV or less, with 1.5 eV or more for holes, were 0.5 eV too low on average. About a fifth of the library was added after this comparison: most of its magnets, ordered alloys and semimetals, every crystal of over 24 atoms, and those with Pr, Nd or a noble gas. Eleven electron barriers with those metals, seven of them Cr's, were then 0.77 eV off, or 0.43 without Cr on BN, which was 2.2 eV too low. Three more were stopped unfinished.", "properties": {"electron barrier": {"bar": "missed, with an error in a change of substrate of 0.63 eV, against a bar of 0.40 and 1.31 for predicting no change", "least_change_taken_as_resolved": "0.65 eV"}, "hole barrier": {"bar": "missed, with an error in a change of substrate of 0.80 eV, against a bar of 0.40 and 1.71 for predicting no change", "least_change_taken_as_resolved": "0.8 eV"}}, "failed": {"a barrier's change between two metals on one substrate": "an error of 0.44 eV, against a bar of 0.40 and 0.38 for predicting no change", "work of separation": "an error in a change of 1.04 J/m², against a bar of 0.45 and 0.54 for predicting no change"}}, "known_limit": "Against measurements of liquid metals on crystals with a gap, this method's works of separation did worse than predicting no change. They are those of ideal, clean faces, and can be many times the measured ones, above all on diamond, SiC and nitrides.", "warnings": ["Only those faces of In₂O₃ that have small cells were tried, so it may have one of lower energy.", "Nothing tests how far the two crystals would react in time, or whether this interface could be grown. Other faces, endings or oxygen contents can give very different values."], "caution": "Some of these results are doubtful; see the notes after them.", "substrate": {"formula": "In2O3", "space_group": "Ia-3", "lattice_lengths_A": [10.15, 10.15, 10.15], "face": "(110)", "cells_in_the_ending": 1, "outer_planes_before_relaxing": "InO₃, In₃O₂ at 0.4 Å, O at 0.6 Å, In₃O₃ at 2.0 Å", "on_the_relaxed_bare_face": "each element's outermost atom lies at a depth of 0.0 Å for O and 0.3 Å for In", "hse06_gap_eV": 2.6, "r2scan_rvv10_gap_without_spin_orbit_coupling_eV": 1.61, "spin_orbit_coupling_included": true, "bare_ionisation_energy_eV": 7.15, "bare_electron_affinity_eV": 4.54}, "film": {"formula": "TiSb2", "space_group": "I4/mcm", "lattice_lengths_A": [6.677, 6.677, 5.785], "face": "(101)", "cells_in_the_ending": 1, "outer_planes_before_relaxing": "Sb, Ti at 0.4 Å, Sb at 0.9 Å, Sb at 2.2 Å", "on_the_relaxed_bare_face": "each element's outermost atom lies at a depth of 0.0 Å for Sb and 0.6 Å for Ti", "note": "The lattice lengths are the unstrained crystal's, and the bare levels the strained film's.", "bare_work_function_eV": 4.41}, "fit": "5 cells of TiSb₂(101) on 2 of In₂O₃(110), with [10-1] along [1-1-1], in 145.7 Å² and 330 atoms; the film is strained by +3.9% and −4.9% in the plane and +1.0% along its normal", "values": {"electron_barrier_eV": -0.34, "hole_barrier_eV": 2.94, "work_of_separation_J_per_m2": 1.48, "shortest_distance_across_A": 1.73, "interface_dipole_eV": 0.2}, "standard_errors": {"work_of_separation_J_per_m2": 0.01, "electron_barrier_eV": 0.35, "hole_barrier_eV": 0.35, "interface_dipole_eV": 0.35}, "definitions": {"electron_barrier_eV": "The substrate's conduction edge less the Fermi level.", "hole_barrier_eV": "The Fermi level less the substrate's valence edge.", "work_of_separation_J_per_m2": "The energy to part the interface into two relaxed slabs, with the film still strained.", "shortest_distance_across_A": "The shortest distance between an atom of the substrate and one of the film.", "interface_dipole_eV": "How far joining raises the film's levels against the substrate's, from where a common vacuum level puts them.", "standard_errors": "Rough allowances for tied endings, a field in a slab, charge in r²SCAN's bands or a semimetal's gap on the k-mesh. They aren't statistical, and leave out the method's own error."}, "search": ["the learned potential PET-MAD, with D3's dispersion, relaxed 32 placings of 2 pairs of endings, and has a work of separation of 1.59 J/m² for this one", "In₂O₃ ends, before relaxing and in one cell of its face, in InO₃, In₃O₂ at 0.4 Å, O at 0.6 Å, In₃O₃ at 2.0 Å", "TiSb₂ ends, before relaxing and in one cell of its face, in Sb, Ti at 0.4 Å, Sb at 0.9 Å, Sb at 2.2 Å"], "other_endings": ["in the same DFT with In₂O₃ ending in In₃O₃, InO₃ at 0.4 Å, InO₃ at 1.8 Å, In₃O₂ at 2.1 Å, which ranks 0.01 J/m² behind: electron barrier −0.48 eV, hole barrier 3.09 eV, dipole +0.38 eV and work of separation 1.47 J/m², with a bare ionisation energy of 7.11 eV for In₂O₃ and Ti–O nearest across (its joined cell's furthest atom, of O, moved 1.75 Å; less sure, for charge in r²SCAN's own bands, a negative barrier, a rearranged joined cell and the start of a reaction or of mixing)", "another pair of endings ties with the first, in this ranking or in the potential's alone, so its values could have come first"], "bonding": "shortest distance across 1.73 Å (Ti–O, the film's atom first); contacts within 1.17 times their covalent radii and 0.7 Å of both atoms' shortest: Ti–O 3.4 per nm² at 1.73–1.82 Å, Sb–In 4.8 per nm² at 2.77–3.11 Å", "structure": {"cell_A": [[8.79, 0.0, 0.0], [2.93, 16.575, 0.0], [0.0, 0.0, 48.0]], "symbols": "In O O O In In O O O In O O In O In In O In O O In O O O In In O O O In O O In O In In O In O O In O O O In In O O O In O O In O In In O In O O In O O O In In O O O In O O In O In In O In O O In O O O In In O O O In O O In O In In O In O O In O O O In In O O O In O O In O In In O In O O In O O O In In O O O In O O In O In In O In O O In O O O In In O O O In O O In O In In O In O O In O O O In In O O O In O O In O In In O In O O In O O O In In O O O In O O In O In In O In O O In O O O In In O O O In O O In O In In O In O O In O O O In In O O O In O O In O In In O In O O Sb Ti Sb Sb Ti Sb Sb Ti Sb Sb Ti Sb Sb Ti Sb Sb Ti Sb Sb Ti Sb Sb Ti Sb Sb Ti Sb Sb Ti Sb Sb Ti Sb Sb Ti Sb Sb Ti Sb Sb Ti Sb Sb Ti Sb Sb Ti Sb Sb Ti Sb Sb Ti Sb Sb Ti Sb Sb Ti Sb Sb Ti Sb Sb Ti Sb Sb Ti Sb Sb Ti Sb Sb Ti Sb Sb Ti Sb Sb Ti Sb Sb Ti Sb Sb Ti Sb Sb Ti Sb", "substrate_atoms": 240, "positions_from_the_learned_potential_A": [[4.8, 3.09, 7.19], [9.11, 7.02, 6.97], [0.9, 1.31, 6.98], [5.42, 1.06, 7.08], [7.55, 1.3, 7.28], [1.69, 5.52, 7.24], [5.0, 7.52, 7.27], [6.85, 3.38, 7.22], [3.66, 4.84, 7.15], [7.11, 7.5, 7.41], [0.86, 4.15, 8.56], [3.6, 2.32, 8.71], [4.21, 0.16, 8.59], [6.55, 5.87, 8.84], [1.47, 2.08, 8.89], [4.42, 6.23, 8.83], [2.29, 6.6, 8.99], [7.54, 4.02, 9.14], [8.13, 1.9, 9.27], [2.13, 0.01, 9.24], [1.68, 5.04, 10.48], [5.02, 7.53, 10.54], [5.0, 0.76, 10.53], [3.89, 4.95, 10.55], [4.2, 2.84, 10.74], [7.13, 6.98, 10.7], [6.28, 3.26, 10.8], [1.97, 2.92, 10.87], [8.37, 5.16, 10.85], [7.11, 1.17, 10.96], [8.1, 8.17, 12.17], [1.97, 6.18, 12.23], [4.2, 6.35, 12.25], [8.36, 2.22, 12.43], [7.33, 4.14, 12.49], [4.4, 0.0, 12.49], [6.29, 6.06, 12.55], [1.66, 1.93, 12.73], [3.89, 2.11, 12.75], [6.55, 0.11, 12.81], [7.52, 7.11, 14.04], [6.29, 3.13, 14.12], [3.89, 5.39, 14.12], [8.36, 5.05, 14.18], [1.66, 5.46, 14.28], [7.52, 1.31, 14.28], [1.97, 3.35, 14.38], [9.64, 7.53, 14.44], [0.85, 0.76, 14.45], [4.2, 3.25, 14.52], [3.78, 8.29, 15.76], [6.55, 6.44, 15.82], [7.13, 4.28, 15.84], [3.62, 1.74, 16.01], [4.4, 6.22, 16.08], [1.47, 2.07, 16.08], [8.1, 2.41, 16.14], [1.66, 8.15, 16.32], [2.24, 5.99, 16.34], [5.01, 4.15, 16.4], [7.52, 0.9, 17.63], [2.08, 3.39, 17.71], [7.94, 4.9, 17.71], [0.96, 0.79, 17.77], [7.13, 6.97, 17.87], [4.2, 2.83, 17.87], [9.22, 7.38, 17.97], [4.9, 7.04, 18.03], [5.43, 1.02, 18.04], [1.27, 5.32, 18.11], [5.17, 4.03, 19.34], [7.83, 2.04, 19.41], [1.27, 2.21, 19.43], [2.5, 6.37, 19.6], [4.4, 0.0, 19.67], [7.33, 4.14, 19.67], [3.36, 1.92, 19.73], [4.59, 6.08, 19.91], [6.82, 6.25, 19.93], [9.48, 4.26, 19.99], [4.59, 2.97, 21.22], [9.22, 7.27, 21.3], [0.96, 1.24, 21.3], [5.43, 0.9, 21.36], [7.52, 1.31, 21.46], [1.66, 5.46, 21.46], [4.9, 7.49, 21.56], [6.71, 3.39, 21.62], [3.78, 4.9, 21.62], [7.13, 7.39, 21.7], [0.83, 4.15, 22.97], [3.69, 2.28, 23.07], [4.18, 0.14, 23.01], [6.5, 5.88, 23.25], [1.48, 2.07, 23.22], [4.36, 6.21, 23.24], [2.25, 6.56, 23.33], [7.47, 4.0, 23.51], [8.08, 1.87, 23.48], [2.06, 0.02, 23.61], [1.63, 5.02, 24.78], [4.98, 7.47, 25.15], [4.95, 0.79, 25.16], [3.87, 4.96, 24.95], [4.19, 2.88, 25.13], [7.11, 6.98, 25.0], [6.28, 3.28, 25.28], [2.01, 2.88, 25.2], [8.29, 5.16, 25.28], [7.06, 1.14, 25.15], [7.89, 8.23, 26.43], [1.92, 6.17, 26.51], [4.0, 6.33, 26.67], [8.33, 1.98, 26.51], [7.64, 3.92, 26.93], [9.95, 8.04, 26.69], [7.11, 5.69, 27.99], [1.56, 1.77, 26.94], [3.62, 2.71, 27.46], [10.31, 16.08, 27.94], [10.66, 11.37, 7.19], [6.18, 15.31, 6.97], [6.76, 9.59, 6.98], [2.49, 9.34, 7.08], [4.62, 9.59, 7.28], [7.55, 13.81, 7.24], [10.86, 15.8, 7.27], [3.92, 11.67, 7.22], [9.52, 13.13, 7.15], [4.18, 15.78, 7.41], [6.72, 12.43, 8.56], [9.46, 10.61, 8.71], [10.07, 8.44, 8.59], [3.62, 14.15, 8.84], [7.33, 10.37, 8.89], [10.28, 14.52, 8.83], [8.15, 14.89, 8.99], [4.61, 12.31, 9.14], [5.2, 10.19, 9.27], [7.99, 8.3, 9.24], [7.54, 13.33, 10.48], [10.88, 15.82, 10.54], [2.07, 9.05, 10.53], [9.75, 13.24, 10.55], [10.06, 11.12, 10.74], [4.2, 15.26, 10.7], [3.35, 11.55, 10.8], [7.83, 11.21, 10.87], [5.44, 13.45, 10.85], [4.18, 9.46, 10.96], [5.17, 16.46, 12.17], [7.83, 14.47, 12.23], [10.06, 14.64, 12.25], [5.43, 10.51, 12.43], [4.4, 12.43, 12.49], [1.47, 8.29, 12.49], [3.36, 14.35, 12.55], [7.52, 10.22, 12.73], [9.75, 10.39, 12.75], [3.62, 8.4, 12.81], [4.59, 15.4, 14.04], [3.36, 11.42, 14.12], [9.75, 13.67, 14.12], [5.43, 13.34, 14.18], [7.52, 13.75, 14.28], [4.59, 9.6, 14.28], [7.83, 11.64, 14.38], [6.71, 15.82, 14.44], [6.71, 9.04, 14.45], [10.06, 11.53, 14.52], [9.64, 16.57, 15.76], [3.62, 14.73, 15.82], [4.2, 12.57, 15.84], [9.48, 10.02, 16.01], [10.26, 14.5, 16.08], [7.33, 10.36, 16.08], [5.17, 10.7, 16.14], [7.52, 16.44, 16.32], [8.1, 14.28, 16.34], [10.87, 12.43, 16.4], [4.59, 9.18, 17.63], [7.94, 11.67, 17.71], [5.01, 13.19, 17.71], [6.82, 9.08, 17.77], [4.2, 15.26, 17.87], [10.06, 11.12, 17.87], [6.29, 15.67, 17.97], [10.76, 15.33, 18.03], [2.5, 9.3, 18.04], [7.13, 13.61, 18.11], [2.24, 12.32, 19.34], [4.9, 10.32, 19.41], [7.13, 10.5, 19.43], [8.36, 14.66, 19.6], [1.47, 8.29, 19.67], [4.4, 12.43, 19.67], [9.22, 10.21, 19.73], [10.45, 14.36, 19.91], [3.89, 14.54, 19.93], [6.55, 12.54, 19.99], [10.45, 11.26, 21.22], [6.29, 15.56, 21.3], [6.82, 9.53, 21.3], [2.5, 9.19, 21.36], [4.59, 9.6, 21.46], [7.52, 13.75, 21.46], [10.76, 15.78, 21.56], [3.78, 11.68, 21.62], [9.64, 13.19, 21.62], [4.2, 15.68, 21.7], [6.77, 12.39, 22.97], [9.47, 10.55, 22.99], [10.06, 8.43, 22.97], [3.63, 14.19, 23.22], [7.34, 10.32, 23.25], [10.26, 14.51, 23.21], [8.1, 14.88, 23.35], [4.65, 12.32, 23.41], [5.21, 10.04, 23.52], [7.95, 8.26, 23.56], [7.58, 13.3, 24.8], [10.76, 15.8, 24.93], [2.0, 9.02, 24.94], [9.76, 13.17, 24.81], [10.11, 11.12, 24.99], [4.17, 15.25, 25.08], [3.41, 11.49, 24.93], [7.94, 11.13, 25.31], [5.51, 13.47, 25.19], [4.14, 9.45, 25.26], [5.19, 16.47, 26.5], [8.03, 14.4, 26.59], [10.11, 14.44, 26.54], [5.3, 10.48, 26.68], [4.39, 12.39, 26.65], [7.21, 16.31, 26.89], [3.31, 14.12, 26.71], [7.29, 10.2, 27.09], [10.63, 11.07, 27.15], [3.13, 8.69, 27.43], [4.9, 4.79, 41.03], [6.68, 6.87, 40.5], [3.97, 8.13, 40.4], [2.37, 6.01, 39.03], [8.42, 6.94, 38.36], [5.85, 5.92, 37.97], [4.21, 7.9, 36.65], [1.61, 6.9, 36.26], [3.52, 4.6, 35.79], [6.23, 5.85, 34.46], [3.49, 6.85, 33.98], [9.68, 5.88, 33.6], [3.9, 4.48, 32.27], [5.44, 6.77, 31.81], [2.7, 7.88, 31.29], [1.44, 5.67, 29.91], [7.37, 6.64, 29.45], [4.49, 5.64, 29.29], [0.8, 1.48, 41.03], [2.58, 3.56, 40.5], [8.66, 4.81, 40.4], [7.06, 2.69, 39.03], [4.32, 3.63, 38.36], [1.75, 2.61, 37.97], [8.9, 4.58, 36.65], [6.3, 3.59, 36.26], [8.21, 1.29, 35.79], [2.12, 2.53, 34.46], [8.15, 3.56, 34.0], [5.54, 2.55, 33.62], [8.59, 1.22, 32.29], [1.33, 3.54, 31.85], [7.34, 4.49, 31.33], [5.94, 2.38, 30.0], [3.3, 3.19, 29.16], [9.18, 2.67, 29.3], [4.32, 11.42, 41.03], [6.1, 13.5, 40.5], [3.38, 14.76, 40.4], [10.58, 12.64, 39.03], [7.84, 13.57, 38.36], [5.26, 12.55, 37.97], [3.62, 14.53, 36.65], [9.81, 13.53, 36.26], [2.94, 11.23, 35.79], [5.64, 12.48, 34.46], [2.85, 13.52, 34.02], [9.07, 12.46, 33.61], [3.25, 11.15, 32.37], [4.79, 13.41, 31.92], [10.84, 14.41, 31.28], [9.31, 12.33, 29.98], [6.6, 13.35, 29.8], [4.14, 12.15, 29.51], [8.42, 14.74, 41.03], [7.27, 0.24, 40.5], [4.56, 1.5, 40.4], [5.89, 15.95, 39.03], [0.22, 0.31, 38.36], [9.37, 15.87, 37.97], [4.8, 1.27, 36.65], [2.19, 0.27, 36.26], [7.04, 14.55, 35.79], [9.74, 15.79, 34.46], [4.03, 0.23, 33.98], [4.36, 15.82, 33.61], [7.39, 14.42, 32.32], [6.0, 0.21, 31.89], [3.22, 1.11, 31.19], [4.64, 15.49, 29.91], [7.79, 0.14, 29.49], [7.89, 15.76, 29.51], [9.0, 8.11, 41.03], [1.99, 10.19, 40.5], [8.07, 11.44, 40.4], [6.47, 9.32, 39.03], [3.74, 10.26, 38.36], [9.95, 9.24, 37.97], [8.31, 11.21, 36.65], [5.71, 10.22, 36.26], [7.63, 7.92, 35.79], [10.33, 9.16, 34.46], [7.58, 10.15, 33.99], [4.98, 9.17, 33.62], [8.03, 7.8, 32.26], [9.57, 10.11, 31.78], [6.76, 11.0, 31.34], [5.34, 8.89, 29.9], [2.52, 10.09, 28.41], [8.76, 9.11, 29.22]], "relaxed_positions_A": [[4.8, 3.09, 7.19], [9.11, 7.02, 6.97], [0.9, 1.31, 6.98], [5.42, 1.06, 7.08], [7.55, 1.3, 7.28], [1.69, 5.52, 7.24], [5.0, 7.52, 7.27], [6.85, 3.38, 7.22], [3.66, 4.84, 7.15], [7.11, 7.5, 7.41], [0.86, 4.15, 8.56], [3.6, 2.32, 8.71], [4.21, 0.16, 8.59], [6.55, 5.87, 8.84], [1.47, 2.08, 8.89], [4.42, 6.23, 8.83], [2.29, 6.6, 8.99], [7.54, 4.02, 9.14], [8.13, 1.9, 9.27], [2.13, 0.01, 9.24], [1.68, 5.04, 10.48], [5.02, 7.53, 10.54], [5.0, 0.76, 10.53], [3.89, 4.95, 10.55], [4.2, 2.84, 10.74], [7.13, 6.98, 10.7], [6.28, 3.26, 10.8], [1.97, 2.92, 10.87], [8.37, 5.16, 10.85], [7.11, 1.17, 10.96], [8.1, 8.17, 12.17], [1.97, 6.18, 12.23], [4.2, 6.35, 12.25], [8.36, 2.22, 12.43], [7.33, 4.14, 12.49], [4.4, 0.0, 12.49], [6.29, 6.06, 12.55], [1.66, 1.93, 12.73], [3.89, 2.11, 12.75], [6.55, 0.11, 12.81], [7.52, 7.11, 14.04], [6.29, 3.13, 14.12], [3.89, 5.39, 14.12], [8.36, 5.05, 14.18], [1.66, 5.46, 14.28], [7.52, 1.31, 14.28], [1.97, 3.35, 14.38], [9.64, 7.53, 14.44], [0.85, 0.76, 14.45], [4.2, 3.25, 14.52], [3.78, 8.29, 15.76], [6.55, 6.44, 15.82], [7.13, 4.28, 15.84], [3.62, 1.74, 16.01], [4.4, 6.22, 16.08], [1.47, 2.07, 16.08], [8.1, 2.41, 16.14], [1.66, 8.15, 16.32], [2.24, 5.99, 16.34], [5.01, 4.15, 16.4], [7.52, 0.9, 17.63], [2.08, 3.39, 17.71], [7.94, 4.9, 17.71], [0.96, 0.79, 17.77], [7.13, 6.97, 17.87], [4.2, 2.83, 17.87], [9.22, 7.38, 17.97], [4.9, 7.04, 18.03], [5.43, 1.02, 18.04], [1.27, 5.32, 18.11], [5.17, 4.03, 19.34], [7.83, 2.04, 19.41], [1.27, 2.21, 19.43], [2.5, 6.37, 19.6], [4.4, 0.0, 19.67], [7.33, 4.14, 19.67], [3.36, 1.92, 19.73], [4.59, 6.08, 19.91], [6.82, 6.25, 19.93], [9.48, 4.26, 19.99], [4.59, 2.97, 21.22], [9.22, 7.27, 21.3], [0.96, 1.24, 21.3], [5.43, 0.9, 21.36], [7.52, 1.31, 21.46], [1.66, 5.46, 21.46], [4.9, 7.49, 21.56], [6.71, 3.39, 21.62], [3.78, 4.9, 21.62], [7.13, 7.39, 21.7], [0.83, 4.15, 22.96], [3.68, 2.28, 23.06], [4.18, 0.15, 23.04], [6.5, 5.89, 23.23], [1.48, 2.07, 23.23], [4.37, 6.22, 23.26], [2.24, 6.57, 23.31], [7.48, 4.0, 23.52], [8.08, 1.88, 23.47], [2.06, 0.01, 23.59], [1.64, 5.03, 24.78], [4.98, 7.47, 25.12], [4.94, 0.8, 25.14], [3.87, 4.97, 24.96], [4.19, 2.9, 25.15], [7.11, 6.97, 25.0], [6.27, 3.29, 25.28], [2.01, 2.88, 25.18], [8.3, 5.17, 25.26], [7.05, 1.16, 25.15], [7.91, 8.25, 26.37], [1.93, 6.18, 26.49], [4.02, 6.35, 26.69], [8.35, 2.01, 26.45], [7.66, 3.94, 26.93], [9.96, 8.05, 26.67], [7.12, 5.71, 27.98], [1.57, 1.78, 26.94], [3.6, 2.73, 27.46], [10.33, 16.07, 27.98], [10.66, 11.37, 7.19], [6.18, 15.31, 6.97], [6.76, 9.59, 6.98], [2.49, 9.34, 7.08], [4.62, 9.59, 7.28], [7.55, 13.81, 7.24], [10.86, 15.8, 7.27], [3.92, 11.67, 7.22], [9.52, 13.13, 7.15], [4.18, 15.78, 7.41], [6.72, 12.43, 8.56], [9.46, 10.61, 8.71], [10.07, 8.44, 8.59], [3.62, 14.15, 8.84], [7.33, 10.37, 8.89], [10.28, 14.52, 8.83], [8.15, 14.89, 8.99], [4.61, 12.31, 9.14], [5.2, 10.19, 9.27], [7.99, 8.3, 9.24], [7.54, 13.33, 10.48], [10.88, 15.82, 10.54], [2.07, 9.05, 10.53], [9.75, 13.24, 10.55], [10.06, 11.12, 10.74], [4.2, 15.26, 10.7], [3.35, 11.55, 10.8], [7.83, 11.21, 10.87], [5.44, 13.45, 10.85], [4.18, 9.46, 10.96], [5.17, 16.46, 12.17], [7.83, 14.47, 12.23], [10.06, 14.64, 12.25], [5.43, 10.51, 12.43], [4.4, 12.43, 12.49], [1.47, 8.29, 12.49], [3.36, 14.35, 12.55], [7.52, 10.22, 12.73], [9.75, 10.39, 12.75], [3.62, 8.4, 12.81], [4.59, 15.4, 14.04], [3.36, 11.42, 14.12], [9.75, 13.67, 14.12], [5.43, 13.34, 14.18], [7.52, 13.75, 14.28], [4.59, 9.6, 14.28], [7.83, 11.64, 14.38], [6.71, 15.82, 14.44], [6.71, 9.04, 14.45], [10.06, 11.53, 14.52], [9.64, 16.57, 15.76], [3.62, 14.73, 15.82], [4.2, 12.57, 15.84], [9.48, 10.02, 16.01], [10.26, 14.5, 16.08], [7.33, 10.36, 16.08], [5.17, 10.7, 16.14], [7.52, 16.44, 16.32], [8.1, 14.28, 16.34], [10.87, 12.43, 16.4], [4.59, 9.18, 17.63], [7.94, 11.67, 17.71], [5.01, 13.19, 17.71], [6.82, 9.08, 17.77], [4.2, 15.26, 17.87], [10.06, 11.12, 17.87], [6.29, 15.67, 17.97], [10.76, 15.33, 18.03], [2.5, 9.3, 18.04], [7.13, 13.61, 18.11], [2.24, 12.32, 19.34], [4.9, 10.32, 19.41], [7.13, 10.5, 19.43], [8.36, 14.66, 19.6], [1.47, 8.29, 19.67], [4.4, 12.43, 19.67], [9.22, 10.21, 19.73], [10.45, 14.36, 19.91], [3.89, 14.54, 19.93], [6.55, 12.54, 19.99], [10.45, 11.26, 21.22], [6.29, 15.56, 21.3], [6.82, 9.53, 21.3], [2.5, 9.19, 21.36], [4.59, 9.6, 21.46], [7.52, 13.75, 21.46], [10.76, 15.78, 21.56], [3.78, 11.68, 21.62], [9.64, 13.19, 21.62], [4.2, 15.68, 21.7], [6.77, 12.4, 22.96], [9.48, 10.56, 22.98], [10.06, 8.43, 22.98], [3.64, 14.19, 23.21], [7.34, 10.33, 23.28], [10.27, 14.51, 23.22], [8.1, 14.89, 23.33], [4.65, 12.31, 23.43], [5.21, 10.05, 23.51], [7.94, 8.26, 23.54], [7.59, 13.31, 24.81], [10.77, 15.82, 24.92], [2.01, 9.02, 24.92], [9.77, 13.18, 24.81], [10.12, 11.13, 25.0], [4.18, 15.25, 25.09], [3.42, 11.5, 24.97], [7.95, 11.14, 25.3], [5.52, 13.48, 25.18], [4.15, 9.45, 25.27], [5.21, 16.49, 26.47], [8.04, 14.45, 26.55], [10.12, 14.49, 26.54], [5.35, 10.49, 26.66], [4.45, 12.4, 26.68], [7.22, 16.36, 26.91], [3.3, 14.11, 26.69], [7.32, 10.19, 27.1], [10.63, 10.95, 27.16], [3.23, 8.63, 27.35], [4.9, 4.76, 41.07], [6.68, 6.84, 40.53], [3.97, 8.09, 40.43], [2.37, 5.97, 39.06], [8.42, 6.91, 38.39], [5.85, 5.89, 38.0], [4.2, 7.86, 36.68], [1.6, 6.87, 36.3], [3.52, 4.57, 35.82], [6.22, 5.81, 34.49], [3.46, 6.82, 34.02], [9.64, 5.84, 33.65], [3.87, 4.45, 32.28], [5.39, 6.74, 31.84], [2.68, 7.8, 31.33], [1.36, 5.59, 29.95], [7.35, 6.6, 29.48], [4.49, 5.62, 29.32], [0.8, 1.44, 41.07], [2.58, 3.52, 40.53], [8.65, 4.78, 40.43], [7.06, 2.66, 39.06], [4.32, 3.59, 38.39], [1.74, 2.57, 38.0], [8.89, 4.55, 36.68], [6.29, 3.55, 36.3], [8.21, 1.25, 35.82], [2.12, 2.5, 34.49], [8.12, 3.52, 34.04], [5.52, 2.51, 33.66], [8.57, 1.18, 32.32], [1.29, 3.47, 31.91], [7.31, 4.47, 31.39], [5.92, 2.35, 30.01], [3.29, 3.18, 29.18], [9.17, 2.61, 29.31], [4.31, 11.39, 41.07], [6.09, 13.47, 40.53], [3.38, 14.72, 40.43], [10.57, 12.6, 39.06], [7.83, 13.54, 38.39], [5.26, 12.52, 38.0], [3.62, 14.49, 36.68], [9.81, 13.5, 36.3], [2.93, 11.2, 35.82], [5.64, 12.44, 34.49], [2.83, 13.47, 34.06], [9.05, 12.43, 33.65], [3.21, 11.11, 32.39], [4.76, 13.38, 31.95], [10.8, 14.39, 31.33], [9.21, 12.36, 30.05], [6.51, 13.38, 29.79], [4.04, 12.18, 29.5], [8.41, 14.7, 41.07], [7.26, 0.21, 40.53], [4.55, 1.46, 40.43], [5.88, 15.92, 39.06], [0.22, 0.28, 38.39], [9.36, 15.83, 38.0], [4.79, 1.23, 36.68], [2.19, 0.24, 36.3], [7.04, 14.51, 35.82], [9.74, 15.76, 34.49], [4.01, 0.2, 34.03], [4.34, 15.78, 33.67], [7.37, 14.39, 32.33], [5.95, 0.19, 31.95], [3.19, 1.1, 31.25], [4.62, 15.49, 29.97], [7.78, 0.12, 29.55], [7.86, 15.74, 29.54], [9.0, 8.07, 41.07], [1.99, 10.15, 40.53], [8.07, 11.41, 40.43], [6.47, 9.29, 39.06], [3.73, 10.22, 38.39], [9.95, 9.2, 38.0], [8.31, 11.18, 36.68], [5.71, 10.18, 36.3], [7.62, 7.88, 35.82], [10.32, 9.13, 34.49], [7.55, 10.13, 34.04], [4.95, 9.13, 33.64], [7.98, 7.79, 32.28], [9.52, 10.08, 31.81], [6.71, 11.01, 31.37], [5.35, 8.86, 29.93], [2.58, 9.98, 28.39], [8.77, 9.05, 29.23]], "largest_force_eV_per_A": 0.049}, "notes_on_the_results": {"warnings": ["The Fermi level has reached r²SCAN's own conduction band, whose carriers hold it back, so the barriers are less sure. The edges are read just behind the relaxed atoms.", "A negative barrier's size isn't reliable, since the edges were corrected after the charge had settled, and the k-mesh misses the band's extremum. It means that there is little or no barrier, and that the other is about the gap.", "The joined cell has rearranged, moving an atom of O in In₂O₃ by 1.4 Å and an atom of Ti in TiSb₂ by 1.2 Å, and another search could end elsewhere.", "The crystals have begun to react or mix, and the values include that. These atoms have lost at least half of their shortest bonds to their own crystal, and are bonded to the other: 3 O of In₂O₃ (from In to Ti)."]}, "run_times": ["structure search with the learned potential PET-MAD and D3 (330 atoms): 1,777 s on 16 vCPUs (AMD EPYC).", "r²SCAN+rVV10 potentials and edges of a bulk crystal in our DFT code (40 atoms): 42 s on 16 vCPUs (Intel Xeon).", "HSE06 band edges of a bulk crystal in our DFT code (40 atoms): 15 s on 60 vCPUs (AMD EPYC).", "r²SCAN+rVV10 relaxation of a slab in our DFT code, 5 runs (90 to 330 atoms): 185 to 2,032 s each on 16 vCPUs (AMD EPYC).", "r²SCAN+rVV10 single point of a slab in our DFT code, 2 runs (330 atoms): 481 to 583 s each on 60 vCPUs (AMD EPYC, Intel Xeon).", "r²SCAN+rVV10 single point of a slab in our DFT code, 3 runs (90 to 240 atoms): 122 to 341 s each on 16 vCPUs (AMD EPYC)."]}